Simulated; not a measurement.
{"material": "MgAu", "structure_type": "space group Pm-3m", "space_group": "Pm-3m (221)", "method": "Plane-wave PAW DFT, on a perfect, fully ordered crystal. r²SCAN, PBEsol and RPBE each relaxed it at 0 K within its space group, and searched its primitive cell for a lower electronic or magnetic state. Each keeps its own lattice. The main method is r²SCAN, whose lattice and moments any further method takes, with no such search. Spin–orbit coupling is left out unless it's named. The values are thermal means at 295 K over the interpolated bands' Fermi surface, of both spins. ρλ is the resistivity times the mean free path if every state has the same path, and at equal specularity and reflection a lower one usually means that walls and grain boundaries cost less. Its mean is that of the mean conductivity. The ballistic conductance is per area of the named plane. Sheets are counted in the double-zone scheme where the space group sticks bands together. These values have no lab check of their own.", "conventional_cell_by_method": {"r²SCAN": {"a_A": 3.2705}, "PBEsol": {"a_A": 3.2582}, "RPBE": {"a_A": 3.3419}}, "primitive_cell_in_r²SCAN": {"vectors_A": [[3.2705, 0.0, 0.0], [0.0, 3.2705, 0.0], [0.0, 0.0, 3.2705]], "fractional_sites": [["Mg", 0.0, 0.0, 0.0], ["Au", 0.5, 0.5, 0.5]]}, "by_method": {"r²SCAN": {"rho_lambda_1e-16_ohm_m2": 8.79, "ballistic_conductance_1e15_S_m2": {"(001)": 0.818, "(110)": 0.851, "(111)": 0.897, "mean over all planes": 0.853}, "area_of_both_spins_per_A2": 34.8, "mean_speed_1e5_m_s": 14.6, "states_per_eV_and_atom": 0.265}, "PBEsol": {"rho_lambda_1e-16_ohm_m2": 8.69, "ballistic_conductance_1e15_S_m2": {"(001)": 0.83, "(110)": 0.861, "(111)": 0.906, "mean over all planes": 0.863}, "area_of_both_spins_per_A2": 35.2, "mean_speed_1e5_m_s": 13.9, "states_per_eV_and_atom": 0.277}, "RPBE": {"rho_lambda_1e-16_ohm_m2": 9.1, "ballistic_conductance_1e15_S_m2": {"(001)": 0.797, "(110)": 0.821, "(111)": 0.864, "mean over all planes": 0.824}, "area_of_both_spins_per_A2": 33.6, "mean_speed_1e5_m_s": 13.7, "states_per_eV_and_atom": 0.291}, "r²SCAN with spin–orbit coupling": {"rho_lambda_1e-16_ohm_m2": 8.97, "ballistic_conductance_1e15_S_m2": {"(001)": 0.8, "(110)": 0.836, "(111)": 0.879, "mean over all planes": 0.836}, "area_of_both_spins_per_A2": 34.1, "mean_speed_1e5_m_s": 14.1, "states_per_eV_and_atom": 0.27}, "LAK": {"rho_lambda_1e-16_ohm_m2": 8.78, "ballistic_conductance_1e15_S_m2": {"(001)": 0.822, "(110)": 0.852, "(111)": 0.897, "mean over all planes": 0.854}, "area_of_both_spins_per_A2": 34.8, "mean_speed_1e5_m_s": 14.8, "states_per_eV_and_atom": 0.261}, "TASK": {"rho_lambda_1e-16_ohm_m2": 8.78, "ballistic_conductance_1e15_S_m2": {"(001)": 0.811, "(110)": 0.854, "(111)": 0.902, "mean over all planes": 0.854}, "area_of_both_spins_per_A2": 34.8, "mean_speed_1e5_m_s": 15.6, "states_per_eV_and_atom": 0.248}, "HSE06": {"rho_lambda_1e-16_ohm_m2": 8.83, "ballistic_conductance_1e15_S_m2": {"(001)": 0.817, "(110)": 0.846, "(111)": 0.891, "mean over all planes": 0.849}, "area_of_both_spins_per_A2": 34.6, "mean_speed_1e5_m_s": 15.9, "states_per_eV_and_atom": 0.242}}, "mean_rho_lambda": {"range_across_methods_as_percent_of_their_mean": 4.5, "over_copper's_in_the_same_functional": {"r²SCAN": 1.34, "PBEsol": 1.33, "RPBE": 1.31, "r²SCAN with spin–orbit coupling": 1.36, "LAK": 1.33, "TASK": 1.34, "HSE06": 1.34}}, "sheets_in_r²SCAN_at_0_K_with_at_least_1_percent_of_the_area": [{"copies": 1, "form": "open", "percent_of_the_area": 87.0, "mean_speed_1e5_m_s": 14.7}, {"copies": 1, "form": "closed, around holes", "percent_of_the_area": 5.5, "mean_speed_1e5_m_s": 14.1}, {"copies": 3, "form": "closed, around electrons", "percent_of_the_area": 7.4, "mean_speed_1e5_m_s": 13.1}], "percent_of_the_projected_states_within_0.1_eV_of_the_Fermi_level_in_r²SCAN": {"Mg s": 21, "Mg p": 21, "Au s": 19, "Au p": 29, "Au d": 10}, "run_times": ["r²SCAN relaxation of the crystal, with a search for lower electronic states, in the DFT code (2 atoms): 19 s on 32 vCPUs (AMD EPYC 9755).", "PBEsol relaxation of the crystal, with a search for lower electronic states, in the DFT code (2 atoms): 25 s on 32 vCPUs (Intel Xeon).", "RPBE relaxation of the crystal, with a search for lower electronic states, in the DFT code (2 atoms): 10 s on 32 vCPUs (AMD EPYC).", "r²SCAN Fermi surface, in the DFT code (2 atoms): 16 s on 16 vCPUs (Intel Xeon).", "PBEsol Fermi surface, in the DFT code (2 atoms): 4 s on 16 vCPUs (AMD EPYC 9755).", "RPBE Fermi surface, in the DFT code (2 atoms): 4 s on 16 vCPUs (AMD EPYC).", "r²SCAN with spin–orbit coupling Fermi surface, in the DFT code (2 atoms): 13 s on 16 vCPUs (Intel Xeon 6975P-C).", "LAK Fermi surface, in the DFT code (2 atoms): 5 s on 16 vCPUs (AMD EPYC).", "TASK Fermi surface, in the DFT code (2 atoms): 8 s on 16 vCPUs (AMD EPYC 9755).", "HSE06 Fermi surface, in the DFT code (2 atoms): 10 s on 16 vCPUs (AMD EPYC 9755)."]}